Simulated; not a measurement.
{"series": "Pairs of an interstitial H with a defect on a site of Al in α-Al2O3, at the charge 0", "what_changes": "the partner", "about": "These values are gathered from the members' own records, and the series may have further members that aren't given here. A pair of members is compared in the methods that have both. The methods disagree on it if two put it in opposite orders, each by more than any stated margin, and it's otherwise too close to tell if one is within that margin. Signs are counted likewise. A percentage is null where the mean size is within the margin. Agreement between methods doesn't show that they're right.", "quantities": [{"quantity": "the relaxation volume, in Å³", "methods_and_checks": ["Plane-wave PAW DFT, from supercells' stresses, with each method on its own lattice. Against measurements, and as a share of their mean size, HSE06 missed the volumes of 12 dopants in Si, Ge, GaAs and diamond by 20% on average, the pressure shifts of 16 levels in Si, Ge, GaAs and InP by 19%, and the traceless dipoles of 6 defects in Si and diamond by 26%, with every clear sign right. Most of those levels' shifts are largely the band's own. No other host was checked, and so no oxide or nitride."], "members": [{"member": "C on a site of Al", "HSE06": 1.8, "DD-r²SCAN": 1.7, "r²SCAN": 1.9}, {"member": "Ca on a site of Al", "HSE06": 14.8, "DD-r²SCAN": 14.6, "r²SCAN": 14.8}, {"member": "Ge on a site of Al", "HSE06": 6.4, "DD-r²SCAN": 6.0, "r²SCAN": 6.4}, {"member": "Hf on a site of Al", "HSE06": 12.7, "DD-r²SCAN": 12.7, "r²SCAN": 12.7}, {"member": "Mg on a site of Al", "HSE06": 6.3, "DD-r²SCAN": 6.1, "r²SCAN": 6.3}, {"member": "Si on a site of Al", "HSE06": 6.4, "DD-r²SCAN": 6.1, "r²SCAN": 6.5}, {"member": "Zn on a site of Al", "HSE06": 7.4, "DD-r²SCAN": 7.1, "r²SCAN": 7.3, "HSEsol": 6.9}, {"member": "Zr on a site of Al", "HSE06": 13.1, "DD-r²SCAN": 13.2, "r²SCAN": 13.4}, {"member": "a vacancy of Al", "HSE06": 3.6, "DD-r²SCAN": 3.5, "r²SCAN": 2.5, "HSEsol": 3.0}], "agreement": {"margin": 0.7, "all methods": {"on_each_member's_sign": {"agree": 9, "disagree": 0}, "on_each_pair's_order": {"agree": 31, "disagree": 0, "too_close_to_tell": 5}}, "DD-r²SCAN against HSE06": {"on_each_member's_sign": {"agree": 9, "disagree": 0}, "on_each_pair's_order": {"agree": 32, "disagree": 0, "too_close_to_tell": 4}, "mean_difference": -0.167, "mean_absolute_difference_as_percent_of_the_mean_size": 2.3, "mean_absolute_difference_in_changes_between_members_as_percent_of_their_mean_size": 3.6}, "r²SCAN against HSE06": {"on_each_member's_sign": {"agree": 9, "disagree": 0}, "on_each_pair's_order": {"agree": 31, "disagree": 0, "too_close_to_tell": 5}, "mean_difference": -0.0778, "mean_absolute_difference_as_percent_of_the_mean_size": 2.3, "mean_absolute_difference_in_changes_between_members_as_percent_of_their_mean_size": 6.8}, "HSEsol against HSE06": {"on_each_member's_sign": {"agree": 2, "disagree": 0}, "on_each_pair's_order": {"agree": 1, "disagree": 0}, "mean_difference": -0.55, "mean_absolute_difference_as_percent_of_the_mean_size": 10.0, "mean_absolute_difference_in_changes_between_members_as_percent_of_their_mean_size": 2.6}}}]}